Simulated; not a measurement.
{"property": "cleavage with guests", "host": "CoSi2", "host_structure": "fluorite-type", "plane": "(1 1 1)", "guest": "Pd on Co sites", "coverage": "2.05 per nm², which is 1 in 4 of the plane's own cells", "series": ["The cleavage of fluorite-type CoSi2 on (1 1 1), with guests on Co sites, 1 in 4 cells", "The cleavage of fluorite-type CoSi2 on (1 1 1), with Pd on Co sites"], "definition": "The guests lie in an ordered sheet at the cut. The work of separation is the energy to part the crystal at a cut, per unit area, and so is the sum of the two new faces' energies. The rigid one moves the two sides apart with no atom relaxed, and the traction is its slope with the opening. The relaxed work's change for each guest is the guest's energy on the new face less that in the crystal, which is the segregation energy in Rice and Wang's theory of embrittlement. A negative one weakens the crystal. The number of guests is fixed, as in a fast fracture, and every cell is neutral. The relaxed work takes them from their lowest form in the crystal to their lowest on a face, and the rigid one parts the crystal as it has relaxed around them. The rigid values are those of one cut. The cut one layer further along, or one that leaves the guests on the other half, can be weaker. Other defects of the same atoms in the crystal, such as an interstitial guest beside a vacancy, weren't searched, and may be lower. The z axis is the plane's normal, so a slab's upper face is (1 1 1).", "method": "r²SCAN in VASP 6.6.1 (a patched build), on 48 sites that are 12.3 Å thick, in a cell of 7.51 × 7.51 Å at 60°, with about 12.5 Å of vacuum once they're apart. The learned potential PET-MAD ranked the plane's cuts, of which r²SCAN's lowest was taken, and searched the clean faces for a reconstruction in this cell. It then relaxed the guest from the faces' outermost Co sites, and from each sort of Co site in the crystal, in 22 relaxations. r²SCAN relaxed the lowest forms, and every value and structure here is DFT's. In the crystal the plane's lattice and the cell's lean were held, and its height relaxed on the coarser mesh, so the traction at no opening isn't quite zero. Moments were tried with the guest in the crystal and on a face. In the guest's relaxations, the host's own atoms were given moments only on a face whose clean form has some. Proposed forms in which a layer peels off were left out, since in a metastable crystal they begin another phase. So were clean faces on which the search's heat or hard shakes had put an atom on another element's site, or sunk one metal below another, which takes diffusion. The slab's middle, with 16 of its atoms, was held as in the crystal. The rest was relaxed on 12 k-points, and the energy is on 36 k-points, with Methfessel–Paxton smearing of 0.2 eV and, where its faces differ, a dipole correction. A relaxation had that only if the slab has a gap and its two vacuum levels differ by over 1 eV. The closed cell has the same points in the plane, and its cut was opened by lengthening its third vector, with fewer points along that as it opens, which can move the curve's tail by up to 3% of the work. All values are from plane waves to 600 eV and the PAW datasets Co_sv_GW, Si and Pd_sv_GW. Stresses were corrected for the basis's Pulay stress. Moments, parallel on each face, were tried on any d elements among the atoms that lose bonds. A magnetic state is given if it's over 4 meV lower, so where moments are just setting in, a traction can be too high by a few per cent of the peak. PBEsol, RPBE and r²SCAN+rVV10 repeated the key energies, and the traction at r²SCAN's peak, as single points on its structures, strained to their own lattices, but for r²SCAN+rVV10, which is on r²SCAN's. The other functionals had the starting moments of r²SCAN's magnetic states, and tried no others. Bader's charges are from critic2. Neighbours are listed out to 2.81 Å, or to 1.22 times the nearest one's distance if that is more, and gaps are those on the k-mesh. There is no spin–orbit coupling, zero-point motion or temperature.", "known_errors": "Values of this sort haven't been checked against measurements. In a few tests, a finer k-mesh, a thicker slab or single points in a second code, our DFT code, moved a guest's change in the relaxed work by about 0.01 eV, or under 1% of its cell's work. A harder search of 9 random cases moved none by over 0.01 eV. Those forms are included, but a face, or a guest on a site, may have a lower one too. The changes in the rigid work and the traction depend far more on the guest's form, and on how it lies to the cut: with N in AlN, two equally low forms give the first as 0.0 and −1.0 eV. ", "change_in_the_relaxed_work_eV_per_guest": {"r2SCAN": -0.67, "PBEsol": -0.62, "RPBE": -0.6, "r2SCAN+rVV10": -0.66}, "agreement_on_that_change": "The methods agree on the sign. They span 0.07 eV, or 11% of their mean size.", "change_in_the_relaxed_work_percent": {"r2SCAN": -6.5, "PBEsol": -5.9, "RPBE": -7.3, "r2SCAN+rVV10": -5.7}, "change_in_the_rigid_work_eV_per_guest": {"r2SCAN": -0.63, "PBEsol": -0.58, "RPBE": -0.57, "r2SCAN+rVV10": -0.63}, "change_in_the_peak_traction_percent": {"r2SCAN": -6.2, "PBEsol": -5.3, "RPBE": -5.7, "r2SCAN+rVV10": -6.4}, "agreement_on_the_traction's_change": "The methods agree on the sign. They span 1.1 percentage points, or 19% of their mean size.", "relaxed_work_of_separation_J_per_m2": {"with_guests": {"r2SCAN": 3.14, "PBEsol": 3.22, "RPBE": 2.43, "r2SCAN+rVV10": 3.62}, "clean": {"r2SCAN": 3.36, "PBEsol": 3.42, "RPBE": 2.63, "r2SCAN+rVV10": 3.84}}, "peak_traction_GPa": {"with_guests": {"r2SCAN": 28.8, "PBEsol": 27.6, "RPBE": 23.7, "r2SCAN+rVV10": 29.8}, "clean": {"r2SCAN": 30.7, "PBEsol": 29.2, "RPBE": 25.2, "r2SCAN+rVV10": 31.8}}, "cut": {"bonds_broken_in_the_cell": "8 Co–Si of 2.30 Å, 12 Si–Si of 2.66 Å", "outermost_atoms": "4 Si on both faces", "gap_between_its_atomic_planes_ang": 1.53}, "perfect_crystal_r2SCAN": {"space_group": "Fm-3m (225)", "conventional_cell_to_which_the_indices_refer": {"a_ang": 5.313}, "atoms": [{"element": "Si", "neighbours_ang": "4 Co at 2.300, 6 Si at 2.656", "bader_charge_e": 0.61}, {"element": "Co", "neighbours_ang": "8 Si at 2.300", "bader_charge_e": -1.22}]}, "guest_in_the_crystal_r2SCAN": {"distance_from_the_cut's_middle_ang": 1.58, "neighbours_ang": "6 Si at 2.436, 2 Si at 2.458", "bader_charge_e": -1.57, "expansion_along_the_normal_ang": 0.08, "starts_on_the_coarser_mesh": [{"start": "one of the search's", "ended": "as the one given"}], "structure": {"cell_ang": [[7.513, 0.0, 0.0], [3.757, 6.507, 0.0], [-3.757, -2.169, 12.349]], "atoms_ang": ["Si 0.000 0.000 0.914", "Co 1.884 1.087 1.561", "Si -1.886 -1.089 2.333", "Si 1.880 1.085 3.868", "Co 3.757 2.169 4.631", "Si 0.000 0.000 5.397", "Si 3.757 2.169 6.927", "Co 5.630 3.250 7.701", "Si 1.870 1.080 8.467", "Si 5.530 3.193 9.977", "Si 3.757 2.169 11.603", "Si 1.870 3.258 0.795", "Co 3.757 4.332 1.561", "Si 0.000 2.177 2.333", "Si 3.757 4.336 3.868", "Co 5.635 5.422 4.631", "Si 1.880 3.252 5.394", "Si 5.628 5.426 6.929", "Co 7.513 6.513 7.701", "Si 3.757 4.348 8.467", "Si 7.513 6.628 9.977", "Co 9.392 7.591 10.806", "Si 5.530 5.483 11.635", "Si 3.757 -0.010 0.795", "Co 5.630 1.087 1.561", "Si 1.886 -1.089 2.333", "Si 5.633 1.085 3.868", "Co 7.513 2.169 4.631", "Si 3.757 0.002 5.394", "Si 7.513 2.161 6.929", "Co 9.397 3.250 7.701", "Si 5.644 1.080 8.467", "Si 9.497 3.193 9.977", "Co 11.270 4.338 10.806", "Si 7.513 2.047 11.635", "Si 5.644 3.258 0.795", "Co 7.513 4.338 1.549", "Si 3.757 2.169 2.335", "Si 7.513 4.338 3.865", "Co 9.392 5.422 4.631", "Si 5.633 3.252 5.394", "Si 9.399 5.426 6.929", "Co 11.270 6.507 7.713", "Si 7.513 4.338 8.348", "Si 11.270 6.507 10.009", "Co 13.148 7.591 10.806", "Si 9.497 5.483 11.635", "Pd 7.513 4.338 10.806"]}}, "guest_on_a_face_r2SCAN": {"face": "upper", "height_over_the_host's_outermost_atom_ang": -0.54, "neighbours_ang": "3 Si at 2.417, 3 Si at 2.473, 1 Si at 2.565", "bader_charge_e": -1.18, "work_function_eV": {"upper_face": 5.07, "lower_face": 5.19}, "starts_on_the_coarser_mesh": [{"start": "one of the search's", "ended": "as the one given"}], "structure": {"cell_ang": [[7.513, 0.0, 0.0], [3.757, 6.507, 0.0], [0.0, 0.0, 23.2]], "atoms_ang": ["Si 0.001 -0.001 6.381", "Co 1.880 1.084 7.028", "Si -1.876 -1.084 7.786", "Si 1.880 1.084 9.328", "Co 3.757 2.168 10.084", "Si 0.001 -0.001 10.851", "Si 3.757 2.168 12.385", "Co 5.636 3.253 13.151", "Si 1.877 1.082 13.908", "Si 5.565 3.212 15.425", "Si 3.757 2.168 16.887", "Si 1.877 3.254 6.389", "Co 3.757 4.336 7.028", "Si 0.001 2.167 7.786", "Si 3.757 4.336 9.328", "Co 5.636 5.421 10.084", "Si 1.879 3.253 10.851", "Si 5.636 5.421 12.385", "Co 7.514 6.506 13.151", "Si 3.757 4.339 13.908", "Si 7.514 6.587 15.425", "Co 9.388 7.593 16.224", "Si 5.474 5.515 16.990", "Si 3.757 -0.004 6.389", "Co 5.635 1.084 7.028", "Si 1.878 -1.084 7.786", "Si 5.634 1.084 9.328", "Co 7.514 2.168 10.084", "Si 3.757 -0.001 10.851", "Si 7.514 2.168 12.385", "Co 9.392 3.253 13.151", "Si 5.638 1.082 13.908", "Si 9.463 3.212 15.425", "Co 11.271 4.331 16.224", "Si 7.514 1.981 16.990", "Si 5.638 3.254 6.389", "Co 7.514 4.337 7.045", "Si 3.757 2.168 7.790", "Si 7.514 4.337 9.338", "Co 9.392 5.421 10.084", "Si 5.636 3.253 10.851", "Si 9.392 5.421 12.385", "Co 11.271 6.506 13.151", "Si 7.514 4.337 13.885", "Si 11.271 6.506 15.421", "Co 13.154 7.593 16.224", "Si 9.555 5.515 16.990", "Pd 7.514 4.337 16.450"]}}, "clean_slab_r2SCAN": {"work_function_eV": 5.18, "largest_move_from_the_crystal's_sites_ang": 0.13}, "rigid_opening_with_guests_r2SCAN": {"columns": ["opening_ang", "energy_J_per_m2", "traction_GPa"], "rows": ["0 | 0.0 | 0.32", "0.25 | 0.394 | 25.8", "0.45 | 0.951 | 28.8", "0.65 | 1.506 | 26.5", "0.9 | 2.098 | 20.9", "1.4 | 2.815 | 8.38", "2.2 | 3.115 | 1.85", "apart | 3.277 | –"]}, "rigid_opening_clean_r2SCAN": {"columns": ["opening_ang", "energy_J_per_m2", "traction_GPa"], "rows": ["0 | 0.0 | 0.26", "0.25 | 0.413 | 27.4", "0.45 | 1.008 | 30.7", "0.65 | 1.592 | 27.8", "0.9 | 2.206 | 21.7", "1.4 | 2.965 | 8.74", "2.2 | 3.303 | 2.13", "apart | 3.483 | –"]}, "run_times": ["r²SCAN relaxation of the crystal, in VASP (3 atoms): 308 s on 16 vCPUs (AMD EPYC).", "a search of cuts and their faces on the learned potential PET-MAD (12 atoms): 137 s on 16 vCPUs (AMD EPYC).", "r²SCAN relaxation of a slab, in VASP (12 atoms): 351 s on 16 vCPUs (AMD EPYC).", "r²SCAN trial of moments, in VASP (12 atoms): 298 s on 16 vCPUs (AMD EPYC).", "r²SCAN relaxation of a slab, from a shake, in VASP (12 atoms): 1,042 s on 16 vCPUs (AMD EPYC).", "a search of faces in a wider cell on the learned potential PET-MAD (48 atoms): 254 s on 16 vCPUs (Intel Xeon).", "r²SCAN relaxation of a slab, in VASP, 2 runs (48 atoms): 538 to 2,206 s each on 32 vCPUs (AMD EPYC, Intel Xeon).", "r²SCAN trial of moments, in VASP, 3 runs (48 atoms): 1,323 to 1,807 s each on 32 vCPUs (AMD EPYC, Intel Xeon).", "r²SCAN relaxation of a slab, from a shake, in VASP (48 atoms): 2,928 s on 32 vCPUs (AMD EPYC).", "a search of a guest's sites on the learned potential PET-MAD (48 atoms): 112 s on 16 vCPUs (AMD EPYC).", "r²SCAN single point of the closed cell, in VASP, 3 runs (48 atoms): 535 to 1,701 s each on 32 vCPUs (AMD EPYC, Intel Xeon).", "r²SCAN single point of a slab, in VASP, 4 runs (48 atoms): 1,134 to 4,866 s each on 32 vCPUs (AMD EPYC).", "r²SCAN single point of a partly opened cut, in VASP, 12 runs (48 atoms): 600 to 1,387 s each on 32 vCPUs (AMD EPYC, Intel Xeon).", "PBEsol relaxation of the crystal, in VASP (3 atoms): 21 s on 16 vCPUs (AMD EPYC).", "PBEsol single point of the closed cell, in VASP, 2 runs (48 atoms): 426 to 1,064 s each on 32 vCPUs (AMD EPYC).", "PBEsol single point of a slab, in VASP, 4 runs (48 atoms): 687 to 2,651 s each on 32 vCPUs (AMD EPYC, Intel Xeon).", "PBEsol single point of a partly opened cut, in VASP, 2 runs (48 atoms): 433 to 1,083 s each on 32 vCPUs (AMD EPYC).", "RPBE relaxation of the crystal, in VASP (3 atoms): 29 s on 16 vCPUs (AMD EPYC).", "RPBE single point of the closed cell, in VASP, 2 runs (48 atoms): 679 to 1,057 s each on 32 vCPUs (AMD EPYC).", "RPBE single point of a slab, in VASP, 4 runs (48 atoms): 578 to 1,274 s each on 32 vCPUs (AMD EPYC).", "RPBE single point of a partly opened cut, in VASP, 2 runs (48 atoms): 501 to 1,143 s each on 32 vCPUs (AMD EPYC).", "r²SCAN+rVV10 single point of the closed cell, in VASP, 2 runs (48 atoms): 1,139 to 1,491 s each on 32 vCPUs (AMD EPYC).", "r²SCAN+rVV10 single point of a slab, in VASP, 4 runs (48 atoms): 1,374 to 1,696 s each on 32 vCPUs (AMD EPYC, Intel Xeon).", "r²SCAN+rVV10 single point of a partly opened cut, in VASP, 2 runs (48 atoms): 998 to 1,111 s each on 32 vCPUs (AMD EPYC, Intel Xeon).", "r²SCAN relaxation of the crystal with its guest, in VASP (48 atoms): 1,050 s on 32 vCPUs (AMD EPYC)."]}